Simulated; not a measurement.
{"series": "Defects on a site of Ge in quartz-type GeO2, at the charge 0", "what_changes": "the guest", "about": "These values are gathered from the members' own records, and the series may have further members that aren't given here. A pair of members is compared in the methods that have both. The methods disagree on it if two put it in opposite orders, each by more than any stated margin, and it's otherwise too close to tell if one is within that margin. Signs are counted likewise. A percentage is null where the mean size is within the margin. Agreement between methods doesn't show that they're right.", "quantities": [{"quantity": "the relaxation volume, in Å³", "methods_and_checks": ["Plane-wave PAW DFT, from supercells' stresses, with each method on its own lattice. Against measurements, and as a share of their mean size, HSE06 missed the volumes of 12 dopants in Si, Ge, GaAs and diamond by 20% on average, the pressure shifts of 16 levels in Si, Ge, GaAs and InP by 19%, and the traceless dipoles of 6 defects in Si and diamond by 26%, with every clear sign right. Most of those levels' shifts are largely the band's own. No other host was checked, and so no oxide or nitride."], "members": [{"member": "Al on a site of Ge", "HSE06": 4.2, "DD-r²SCAN": 4.3, "HSEsol": 2.6}, {"member": "B on a site of Ge", "HSE06": -8.9, "DD-r²SCAN": -9.2, "r²SCAN": -9.9}, {"member": "Hf on a site of Ge", "HSE06": 20.1, "DD-r²SCAN": 18.6, "r²SCAN": 16.8, "HSEsol": 18.6}, {"member": "Mg on a site of Ge", "note": "The search had doubts of its own about this state, such as a rearranged host or a poor fit to a point charge.", "HSE06": -6.7, "DD-r²SCAN": -7.2, "r²SCAN": -4.4}, {"member": "Si on a site of Ge", "HSE06": -3.9, "DD-r²SCAN": -3.5, "r²SCAN": -3.3}, {"member": "Ti on a site of Ge", "HSE06": 11.4, "DD-r²SCAN": 10.6, "r²SCAN": 9.9}, {"member": "a vacancy of Ge", "note": "This volume probably depends on the supercell.", "HSE06": -7.6, "DD-r²SCAN": -5.3, "r²SCAN": -4.9}], "agreement": {"margin": 0.7, "all methods": {"on_each_member's_sign": {"agree": 7, "disagree": 0}, "on_each_pair's_order": {"agree": 20, "disagree": 1}}, "DD-r²SCAN against HSE06": {"on_each_member's_sign": {"agree": 7, "disagree": 0}, "on_each_pair's_order": {"agree": 20, "disagree": 1}, "mean_difference": -0.0429, "mean_absolute_difference_as_percent_of_the_mean_size": 9.4, "mean_absolute_difference_in_changes_between_members_as_percent_of_their_mean_size": 10.6}, "r²SCAN against HSE06": {"on_each_member's_sign": {"agree": 6, "disagree": 0}, "on_each_pair's_order": {"agree": 14, "disagree": 0, "too_close_to_tell": 1}, "mean_difference": -0.0333, "mean_absolute_difference_as_percent_of_the_mean_size": 19.5, "mean_absolute_difference_in_changes_between_members_as_percent_of_their_mean_size": 21.0}, "HSEsol against HSE06": {"on_each_member's_sign": {"agree": 2, "disagree": 0}, "on_each_pair's_order": {"agree": 1, "disagree": 0}, "mean_difference": -1.55, "mean_absolute_difference_as_percent_of_the_mean_size": 12.8, "mean_absolute_difference_in_changes_between_members_as_percent_of_their_mean_size": 0.6}}}]}